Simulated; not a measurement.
{"series": "Substitutional Mg at the 1/2⟨111⟩ screw dislocation in bcc elements", "what_changes": "the host", "about": "These values are gathered from the members' own records, and the series may have further members that aren't given here. A pair of members is compared in the methods that have both. The methods disagree on it if two put it in opposite orders, each by more than any stated margin, and it's otherwise too close to tell if one is within that margin. Signs are counted likewise. A percentage is null where the mean size is within the margin. Agreement between methods doesn't show that they're right.", "quantities": [{"quantity": "the binding energy at the best place found, in eV (positive for attraction)", "methods_and_checks": ["Plane-wave PAW DFT, on periodic arrays of dislocations 1 to 4 nm apart. PBEsol relaxed the structures, or RPBE those of Fe, Co and Ni, and the other methods are single points. This kind of calculation narrowly missed its check against measurements. r²SCAN gave 9 of 13 bindings within a factor of 1.5 (median error 18%), while H in Al, N in Fe, O in Ta and Ag in Al were 36 to 70% too weak. Differences between like cases had 13 of 16 signs right, but a median error of 53%, where 50% was allowed. That covers only the hosts Al, Fe, Ni, Cu, Ag, Ta and W."], "members": [{"member": "Nb", "PBEsol": 0.04, "r²SCAN": 0.01, "RPBE": 0.03}, {"member": "Mo", "PBEsol": 0.36, "r²SCAN": 0.44, "RPBE": 0.39}, {"member": "Ta", "PBEsol": 0.12, "r²SCAN": 0.14, "RPBE": 0.14}, {"member": "W", "PBEsol": 0.43, "r²SCAN": 0.5, "RPBE": 0.43}], "agreement": {"margin": 0.03, "all methods": {"on_each_member's_sign": {"agree": 3, "disagree": 0, "too_close_to_tell": 1}, "on_each_pair's_order": {"agree": 6, "disagree": 0}}, "r²SCAN against PBEsol": {"on_each_member's_sign": {"agree": 3, "disagree": 0, "too_close_to_tell": 1}, "on_each_pair's_order": {"agree": 6, "disagree": 0}, "mean_difference": 0.035, "mean_absolute_difference_as_percent_of_the_mean_size": 21.1, "mean_absolute_difference_in_changes_between_members_as_percent_of_their_mean_size": 27.0}, "RPBE against PBEsol": {"on_each_member's_sign": {"agree": 3, "disagree": 0, "too_close_to_tell": 1}, "on_each_pair's_order": {"agree": 6, "disagree": 0}, "mean_difference": 0.01, "mean_absolute_difference_as_percent_of_the_mean_size": 6.3, "mean_absolute_difference_in_changes_between_members_as_percent_of_their_mean_size": 9.9}}}]}